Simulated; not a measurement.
{"formula": "Pt8Si", "space_group": "I4/mmm", "property": "plasma frequency and Fermi velocity", "method": {"name": "r²SCAN", "program": "The DFT code and BoltzTraP2 26.3.1", "known_error": "In our tests on 28 metals, its plasma frequencies missed the measured ones by 13% in the median and were mostly too high, most of all in the magnets Fe and FeSn, at 1.7 and 2.6 times the measured."}, "notes": ["BoltzTraP2 interpolated the bands from 997 irreducible k-points. The sums over the Fermi surface are at 300 K, without spin–orbit coupling. The plasma frequency is Drude's, unscreened. All electrons are taken to have one mean free path λ, which isn't calculated. Correlations that make electrons heavier are left out."], "structure": {"cell": {"a": 8.297, "c": 3.903}, "sites": [["Pt", "8h", 0.3386, 0.3386, 0], ["Pt", "8i", 0.3281, 0, 0], ["Si", "2a", 0, 0, 0]], "relaxed_in": "r²SCAN", "starting_structure": "a guess, made by putting other elements into a known structure and scaling its cell"}, "values": {"plasma_frequency_eV": 5.72, "rms_fermi_velocity_1e5_m_per_s": 4.2, "resistivity_times_mean_free_path_1e-16_ohm_m2": 7.15, "lowest_plasma_frequency_eV": 5.56, "highest_plasma_frequency_eV": 6.03, "resistivity_times_mean_free_path_along_best_axis_1e-16_ohm_m2": 6.52, "resistivity_times_mean_free_path_along_worst_axis_1e-16_ohm_m2": 7.51}, "ground_state": {"method": "r²SCAN", "program": "dft", "energy_above_hull_meV_per_atom": 113, "magnetic_order": "none"}, "notes_on_the_results": {"notes": ["The plasma frequency is 5.56 eV in the ab plane and 6.03 along c, with a root mean square of 5.72. On their own k-mesh, these sums have 1.06 states per eV and atom at the Fermi level.", "The resistivity times λ is 7.51 × 10⁻¹⁶ Ω m² in the ab plane and 6.52 along c, with a harmonic mean of 7.15."]}, "run_times": {"this_property": ["r²SCAN single point with band energies, 2 runs (9 atoms, 320 k-points): 12 s (bands at 78 k-points) and 17 s (bands at 159 k-points) on 4 vCPUs (AMD EPYC).", "r²SCAN single point with band energies, 5 runs (9 atoms, 320 k-points): from 12 s (bands at 320 k-points) to 25 s (bands at 997 k-points) on 16 vCPUs (AMD EPYC), summing to 80 s.", "BoltzTraP2, band interpolation and Boltzmann transport, 4 runs (9 atoms, 8 bands): from 9 s (78 irreducible k-points) to 13 s (997 irreducible k-points) on 4 vCPUs (AMD EPYC), summing to 40 s.", "Together these used 26 vCPU-minutes."]}}